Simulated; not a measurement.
{"subject": "Diffusion of P along the Σ11 (113)[1-10] symmetric tilt boundary of Ir (fcc)", "series": ["Solutes and the host's own atoms diffusing along the Σ11 (113)[1-10] symmetric tilt boundary of Ir (fcc), in which the moving element changes", "Diffusion of P along grain boundaries of Ir (fcc), in which the boundary changes", "Diffusion of P along the Σ11 (113)[1-10] symmetric tilt boundary of metals, in which the host changes"], "method": "Plane-wave PAW r²SCAN, at a cutoff of 570 eV, with no spin–orbit coupling, zero-point energy, tunnelling or entropy. The periodic cell has 154 sites and one defect, 9.0 Å from its images. Its size is fixed, as are the atoms at its second boundary, 12.9 Å away. The perfect crystal's cell has 108 sites, and meshes that are about as dense. A learned potential proposed the defect's forms and the hops between them, some of several atoms at once, within about 4.5 Å of the boundary. An optimiser of ours then relaxed on r²SCAN's forces the forms that might be lowest, and the forms and saddles of the lowest routes, aiming at 0.03 eV/Å, on 4 k-points and with a Gaussian smearing of 0.25 eV. Those runs had no spin. It passed by those of the host's hops that the potential, corrected by the case's DFT results, put about 0.3 eV or more under their route's top. Hops in which atoms pass from site to site in a ring round the cell were left out. Each relaxed hop was traced from end to end, in steps that move no atom by more than about 1 Å, so a short one may have no points but its ends and its top. No frequencies were calculated. Each energy is a single point on 28 k-points, with a search for lower electronic states, extrapolated from a smearing of 0.15 eV. There the program solves a few k-points and interpolates to the rest, and the search's trials take a coarser mesh. The other methods are such single points on r²SCAN's deciding structures, on 28 k-points, scaled to their own volume of Ir: PBEsol (330 eV, lengths × 0.9959) and RPBE (330 eV, lengths × 1.011). Lengths, charges and moments are r²SCAN's. A route is a chain of hops that carries P on without end, at least partly along the named direction, and its migration barrier is its highest point over that defect's lowest form. A guest and its vacancy or extra atom travel together, within about half the cell's width, so routes on which they part are left out. Each activation energy counts from the lowest state in its own cell, so where the boundary binds the mover it can have a higher one than the crystal and still carry more. An activation energy adds the cost of forming that defect from the lowest state of P in the same cell, with the host's atoms taken from or given to the perfect crystal.", "known_errors": "In random cases without a gap, a second search, twice as hard and on another potential, changed the easiest direction's value by 0.03 eV on average (2% of the mean value), and by over 0.1 eV in 4 of 32, and the other direction's by 0.02 eV on average (1% of the mean value), and by over 0.1 eV in 3 of 32. In tests, mostly of metals' grain boundaries, a new search in a cell of about twice the area changed the easiest direction's value by 0.15 eV on average (8% of the mean value), and by over 0.1 eV in 7 of 12, and the other direction's by 0.13 eV on average (6% of the mean value), and by over 0.1 eV in 3 of 11. One ordered boundary or interface at 0 K isn't a real one, which is more disordered and has many routes.", "lab_check": "This sort missed its lab check, of activation energies in metals. Differences between guests in one metal were off by 0.41 eV, or 148% of their measured size. Differences between metals' self-diffusion were off by 0.50 eV, or 54% of their measured size. Most guests' measurements are of the triple product, which includes segregation, and were compared with the route's top over the guest in the perfect crystal. The median of three of our higher-energy boundaries stood for a polycrystal. Each was taken in its easiest direction, though a real polycrystal needs the harder ones too.", "clean_boundary": {"method": "r²SCAN", "crystal": "fcc", "sigma": 11, "disorientation_deg": 50.48, "energy_J_m2": 0.605, "excess_volume_A": 0.13, "work_of_separation_J_m2": 5.66, "roomiest_hole_radius_A": 2.08, "roomiest_hole_radius_in_the_bulk_A": 1.92, "repeat_in_coincidence_cells": 1, "found_by": "A search of 2,755 trials on interatomic potentials, ranked by the learned PET-MAD, varied the grains' slide, the boundary's number of atoms and its repeat, at the crystal's composition. r²SCAN relaxed the lowest candidates, and this is the lowest of those that ended soundly, or the simplest that ties with it."}, "in_the_perfect_crystal": [{"defect": "P on a site", "searched": {"PET-MAD": {"starts": 5, "forms": 1}, "r²SCAN": {"forms": 1}}, "forms": [{"form": "A", "P": {"neighbours_A": {"Ir": [2.43, 2.43, 2.43, 2.44]}, "next_atom_beyond_those_A": 2.73, "Voronoi_volume_A3": 14.0, "from_the_nearest_Ir_site_A": 0.44, "Bader_charge_e": 0.17}, "over_the_lowest_form_eV": {"r²SCAN": 0.0}}], "lowest_form_over_the_lowest_state_of_P_here_eV": {"r²SCAN": 0.0, "PBEsol": 0.0, "RPBE": 0.0}}, {"defect": "P in place of Ir, with one Ir vacancy", "searched": {"PET-MAD": {"starts": 20, "forms": 5, "paths": 14}, "r²SCAN": {"forms": 1, "paths": 1}}, "forms": [{"form": "A", "P": {"neighbours_A": {"Ir": [2.29, 2.29, 2.29, 2.29]}, "next_atom_beyond_those_A": 3.05, "Voronoi_volume_A3": 16.6, "from_the_nearest_Ir_site_A": 1.36, "Bader_charge_e": 0.39}, "emptiest_Ir_site_before_it_was_emptied": {"neighbours_A": {"Ir": [2.72, 2.72, 2.72, 2.72, 2.72, 2.72, 2.72, 2.72, 2.72, 2.72, 2.72, 2.72]}, "next_atom_beyond_those_A": 3.84, "Voronoi_volume_A3": 14.2}, "nearest_atom_to_that_site_now_A": 1.36, "P_to_that_A": 1.36, "over_the_lowest_form_eV": {"r²SCAN": 0.0}}], "lowest_form_over_the_lowest_state_of_P_here_eV": {"r²SCAN": 0.58, "PBEsol": 1.0, "RPBE": 0.66}, "main_hops": [{"hop": 1, "between_forms": ["A", "A"], "atoms_that_move_A": [["Ir", 2.6], ["P", 1.36]], "P_at_the_top": {"neighbours_A": {"Ir": [2.22, 2.35, 2.35, 2.35, 2.35]}, "next_atom_beyond_those_A": 2.78, "Voronoi_volume_A3": 12.6, "Bader_charge_e": 0.3}, "top_over_its_two_ends_eV": {"r²SCAN": [1.55, 1.55]}, "top_over_the_lowest_form_eV": {"r²SCAN": 1.55}}], "lowest_route_in_any_direction": {"hops_in_a_repeat": 2, "repeat_A": 2.72, "highest_hop": 1, "migration_barrier_eV": {"r²SCAN": 1.55, "PBEsol": 1.59, "RPBE": 1.4}}}, {"defect": "P as an interstitial, or on a site beside an interstitial Ir atom", "not_calculated": "The learned potential put this defect's forms, and any routes that it found, over 1 eV above another's."}], "at_the_boundary": [{"defect": "P on a site", "searched": {"PET-MAD": {"starts": 20, "forms": 5}, "r²SCAN": {"forms": 1}}, "forms": [{"form": "A", "P": {"height_A": 1.4, "neighbours_A": {"Ir": [2.37, 2.4, 2.41, 2.62, 2.62, 2.71, 2.75, 2.77, 2.84, 3.07, 3.07]}, "next_atom_beyond_those_A": 3.56, "Voronoi_volume_A3": 13.9, "from_the_nearest_Ir_site_A": 0.28, "Bader_charge_e": 0.17}, "over_the_lowest_form_eV": {"r²SCAN": 0.0}}], "lowest_form_over_the_lowest_state_of_P_here_eV": {"r²SCAN": 0.0, "PBEsol": 0.0, "RPBE": 0.0}}, {"defect": "P in place of Ir, with one Ir vacancy", "searched": {"PET-MAD": {"starts": 103, "forms": 96, "paths": 746}, "r²SCAN": {"forms": 10, "paths": 8, "further_tops_looked_at": 13}}, "forms": [{"form": "A", "P": {"height_A": 0.68, "neighbours_A": {"Ir": [2.27, 2.31, 2.31, 2.39]}, "next_atom_beyond_those_A": 2.68, "Voronoi_volume_A3": 16.2, "from_the_nearest_Ir_site_A": 1.52, "Bader_charge_e": 0.27}, "emptiest_Ir_site_before_it_was_emptied": {"height_A": 1.29, "neighbours_A": {"Ir": [2.58, 2.67, 2.67, 2.67, 2.67, 2.68, 2.72, 2.72, 2.76, 2.76, 2.8]}, "next_atom_beyond_those_A": 3.75, "Voronoi_volume_A3": 14.6}, "nearest_atom_to_that_site_now_A": 1.53, "P_to_that_A": 1.53, "over_the_lowest_form_eV": {"r²SCAN": 0.0}}, {"form": "B", "P": {"height_A": 1.2, "neighbours_A": {"Ir": [2.29, 2.29, 2.36, 2.36]}, "next_atom_beyond_those_A": 2.75, "Voronoi_volume_A3": 16.3, "from_the_nearest_Ir_site_A": 0.87, "Bader_charge_e": 0.29}, "emptiest_Ir_site_before_it_was_emptied": {"height_A": 2.34, "neighbours_A": {"Ir": [2.67, 2.67, 2.68, 2.72, 2.72, 2.74, 2.74, 2.74, 2.74, 2.74, 2.75, 2.75]}, "next_atom_beyond_those_A": 3.82, "Voronoi_volume_A3": 14.3}, "nearest_atom_to_that_site_now_A": 1.96, "P_to_that_A": 1.96, "over_the_lowest_form_eV": {"r²SCAN": 0.36}}, {"form": "C", "P": {"height_A": 0.78, "neighbours_A": {"Ir": [2.21, 2.24, 2.24]}, "next_atom_beyond_those_A": 2.57, "Voronoi_volume_A3": 17.0, "from_the_nearest_Ir_site_A": 1.18, "Bader_charge_e": 0.39}, "emptiest_Ir_site_before_it_was_emptied": {"height_A": 0.0, "neighbours_A": {"Ir": [2.72, 2.72, 2.74, 2.74, 2.74, 2.74, 2.76, 2.76, 2.76, 2.76, 2.8, 2.8]}, "next_atom_beyond_those_A": 3.9, "Voronoi_volume_A3": 15.0}, "nearest_atom_to_that_site_now_A": 1.6, "P_to_that_A": 1.6, "over_the_lowest_form_eV": {"r²SCAN": 0.58}}, {"form": "D", "P": {"height_A": 1.69, "neighbours_A": {"Ir": [2.25, 2.31, 2.37, 2.54, 2.55]}, "next_atom_beyond_those_A": 2.93, "Voronoi_volume_A3": 16.0, "from_the_nearest_Ir_site_A": 0.78, "Bader_charge_e": 0.25}, "emptiest_Ir_site_before_it_was_emptied": {"height_A": 1.29, "neighbours_A": {"Ir": [2.58, 2.67, 2.67, 2.67, 2.67, 2.68, 2.72, 2.72, 2.76, 2.76, 2.8]}, "next_atom_beyond_those_A": 3.75, "Voronoi_volume_A3": 14.6}, "nearest_atom_to_that_site_now_A": 2.08, "P_to_that_A": 2.08, "over_the_lowest_form_eV": {"r²SCAN": 1.02}}, {"form": "E", "P": {"height_A": 0.52, "neighbours_A": {"Ir": [2.23, 2.29, 2.42, 2.51]}, "next_atom_beyond_those_A": 2.89, "Voronoi_volume_A3": 16.9, "from_the_nearest_Ir_site_A": 0.95, "Bader_charge_e": 0.28}, "emptiest_Ir_site_before_it_was_emptied": {"height_A": 2.34, "neighbours_A": {"Ir": [2.67, 2.67, 2.68, 2.72, 2.72, 2.74, 2.74, 2.74, 2.74, 2.74, 2.75, 2.75]}, "next_atom_beyond_those_A": 3.82, "Voronoi_volume_A3": 14.3}, "nearest_atom_to_that_site_now_A": 2.02, "P_to_that_A": 2.02, "over_the_lowest_form_eV": {"r²SCAN": 1.17}}, {"form": "F", "P": {"height_A": 2.8, "neighbours_A": {"Ir": [2.3, 2.38, 2.38, 2.45, 2.46, 2.73, 2.74, 2.76, 2.82]}, "next_atom_beyond_those_A": 3.19, "Voronoi_volume_A3": 13.1, "from_the_nearest_Ir_site_A": 0.48, "Bader_charge_e": 0.19}, "emptiest_Ir_site_before_it_was_emptied": {"height_A": 1.29, "neighbours_A": {"Ir": [2.58, 2.67, 2.67, 2.67, 2.67, 2.68, 2.72, 2.72, 2.76, 2.76, 2.8]}, "next_atom_beyond_those_A": 3.75, "Voronoi_volume_A3": 14.6}, "nearest_atom_to_that_site_now_A": 1.5, "P_to_that_A": 2.98, "host_atoms_well_off_their_sites": 1, "over_the_lowest_form_eV": {"r²SCAN": 1.33}}], "lowest_form_over_the_lowest_state_of_P_here_eV": {"r²SCAN": 0.42, "PBEsol": 0.81, "RPBE": 0.46}, "main_hops": [{"hop": 1, "between_forms": ["D", "F"], "atoms_that_move_A": [["Ir", 1.36], ["P", 1.23]], "P_at_the_top": {"height_A": 2.39, "neighbours_A": {"Ir": [2.26, 2.32, 2.42, 2.44, 2.47, 2.58]}, "next_atom_beyond_those_A": 2.84, "Voronoi_volume_A3": 13.3, "Bader_charge_e": 0.26}, "top_over_its_two_ends_eV": {"r²SCAN": [0.47, 0.16]}, "top_over_the_lowest_form_eV": {"r²SCAN": 1.49}}, {"hop": 2, "between_forms": ["B", "B"], "atoms_that_move_A": [["Ir", 2.45], ["P", 0.96]], "P_at_the_top": {"height_A": 0.96, "neighbours_A": {"Ir": [2.21, 2.31, 2.34, 2.35, 2.38]}, "next_atom_beyond_those_A": 2.73, "Voronoi_volume_A3": 12.8, "Bader_charge_e": 0.34}, "top_over_its_two_ends_eV": {"r²SCAN": [1.47, 1.47]}, "top_over_the_lowest_form_eV": {"r²SCAN": 1.83}}, {"hop": 3, "between_forms": ["E", "C"], "atoms_that_move_A": [["Ir", 2.58], ["P", 1.87]], "P_at_the_top": {"height_A": 0.24, "neighbours_A": {"Ir": [2.27, 2.35, 2.39, 2.4, 2.53, 2.6]}, "next_atom_beyond_those_A": 2.9, "Voronoi_volume_A3": 13.6, "Bader_charge_e": 0.27}, "top_over_its_two_ends_eV": {"r²SCAN": [1.07, 1.66]}, "top_over_the_lowest_form_eV": {"r²SCAN": 2.24}}], "lowest_route_along_[1-10]": {"hops_in_a_repeat": 5, "repeat_A": {"[1-10]": 2.72, "[33-2]": 0.0}, "highest_hop": 2, "migration_barrier_eV": {"r²SCAN": 1.83, "PBEsol": 1.87, "RPBE": 1.67}}, "lowest_route_along_[33-2]": {"hops_in_a_repeat": 5, "repeat_A": {"[1-10]": 1.36, "[33-2]": 4.51}, "highest_hop": 3, "migration_barrier_eV": {"r²SCAN": 2.24, "PBEsol": 2.18, "RPBE": 2.01}}}, {"defect": "P as an interstitial, or on a site beside an interstitial Ir atom", "searched": {"PET-MAD": {"starts": 114, "forms": 24, "paths": 192}, "r²SCAN": {"forms": 3, "paths": 5, "further_tops_looked_at": 4}}, "forms": [{"form": "A", "P": {"height_A": 0.01, "neighbours_A": {"Ir": [2.22, 2.22, 2.25, 2.25, 2.25, 2.25]}, "next_atom_beyond_those_A": 2.64, "Voronoi_volume_A3": 10.3, "from_the_nearest_Ir_site_A": 2.02, "Bader_charge_e": 0.44}, "over_the_lowest_form_eV": {"r²SCAN": 0.0}}, {"form": "B", "P": {"height_A": 0.0, "neighbours_A": {"Ir": [2.12, 2.16, 2.16, 2.16, 2.16]}, "next_atom_beyond_those_A": 3.16, "Voronoi_volume_A3": 11.8, "from_the_nearest_Ir_site_A": 1.58, "Bader_charge_e": 0.74}, "over_the_lowest_form_eV": {"r²SCAN": 1.91}}, {"form": "C", "P": {"height_A": 0.0, "neighbours_A": {"Ir": [2.1, 2.1, 2.14, 2.14, 2.62, 2.62]}, "next_atom_beyond_those_A": 3.28, "Voronoi_volume_A3": 11.9, "from_the_nearest_Ir_site_A": 1.51, "Bader_charge_e": 1.02}, "over_the_lowest_form_eV": {"r²SCAN": 2.04}}], "lowest_form_over_the_lowest_state_of_P_here_eV": {"r²SCAN": 0.58, "PBEsol": 0.73, "RPBE": 0.49}, "main_hops": [{"hop": 1, "between_forms": ["B", "C"], "atoms_that_move_A": [["P", 1.62]], "P_at_the_top": {"height_A": 0.0, "neighbours_A": {"Ir": [2.1, 2.18, 2.18, 2.45, 2.45, 2.55]}, "next_atom_beyond_those_A": 2.95, "Voronoi_volume_A3": 12.2, "Bader_charge_e": 0.47}, "top_over_its_two_ends_eV": {"r²SCAN": [0.37, 0.24]}, "top_over_the_lowest_form_eV": {"r²SCAN": 2.28}}, {"hop": 2, "between_forms": ["A", "C"], "atoms_that_move_A": [["P", 2.17]], "P_at_the_top": {"height_A": 0.72, "neighbours_A": {"Ir": [2.07, 2.07, 2.08]}, "next_atom_beyond_those_A": 2.39, "Voronoi_volume_A3": 12.2, "Bader_charge_e": 1.0}, "top_over_its_two_ends_eV": {"r²SCAN": [2.99, 0.95]}, "top_over_the_lowest_form_eV": {"r²SCAN": 2.99}}], "lowest_route_along_[1-10]": {"hops_in_a_repeat": 4, "repeat_A": {"[1-10]": 2.72, "[33-2]": 0.0}, "highest_hop": 1, "migration_barrier_eV": {"r²SCAN": 2.28, "PBEsol": 2.42, "RPBE": 2.13}}, "lowest_route_along_[33-2]": {"hops_in_a_repeat": 3, "repeat_A": {"[1-10]": 1.36, "[33-2]": 4.51}, "highest_hop": 2, "migration_barrier_eV": {"r²SCAN": 2.99, "PBEsol": 3.15, "RPBE": 2.76}}}], "result": {"in the perfect crystal": {"carried_in_r²SCAN_by": "P in place of Ir, with one Ir vacancy", "activation_energy_eV": {"r²SCAN": 2.13, "PBEsol": 2.59, "RPBE": 2.06}}, "along [1-10]": {"carried_in_r²SCAN_by": "P in place of Ir, with one Ir vacancy", "activation_energy_eV": {"r²SCAN": 2.25, "PBEsol": 2.68, "RPBE": 2.13}}, "along [33-2]": {"carried_in_r²SCAN_by": "P in place of Ir, with one Ir vacancy", "activation_energy_eV": {"r²SCAN": 2.66, "PBEsol": 2.99, "RPBE": 2.47}}, "segregation_energy_eV_negative_if_bound": {"r²SCAN": -0.98, "PBEsol": -0.98, "RPBE": -0.88}, "easiest_top_over_the_lowest_state_in_the_perfect_crystal_eV": {"r²SCAN": 1.26, "PBEsol": 1.7, "RPBE": 1.25}, "easiest_direction_less_the_perfect_crystal_eV": {"r²SCAN": 0.12, "PBEsol": 0.09, "RPBE": 0.08}, "agreement": "The methods agree on the sign. In r²SCAN, PBEsol and RPBE the activation energy is higher along the boundary. They span 0.04 eV, or 33% of the largest.", "with_the_segregation_energy_counted": {"about": "That difference plus the segregation energy is the change in the activation energy of the flux of P, while it's dilute and in equilibrium with the perfect crystal. A strongly bound one soon fills its sites, and then gains less.", "easiest_direction_less_the_perfect_crystal_eV": {"r²SCAN": -0.86, "PBEsol": -0.89, "RPBE": -0.81}, "agreement": "The methods agree on the sign. In r²SCAN, PBEsol and RPBE that flux has a lower activation energy along the boundary. They span 0.08 eV, or 9% of the largest."}, "log10_rates": {"about": "The common logarithm of (kT/h) exp(−E/kT), per second, with that activation energy as E. The prefactor is assumed, and entropies and correlation are left out, so it may be off by a few powers of ten.", "at_100_C": {"easiest direction": {"r²SCAN": -17.5, "PBEsol": -23.3, "RPBE": -15.9, "spread": 7.4}, "perfect crystal": {"r²SCAN": -15.9, "PBEsol": -22.1, "RPBE": -14.9, "spread": 7.2}}, "at_400_C": {"easiest direction": {"r²SCAN": -3.7, "PBEsol": -6.9, "RPBE": -2.8, "spread": 4.1}, "perfect crystal": {"r²SCAN": -2.8, "PBEsol": -6.2, "RPBE": -2.3, "spread": 3.9}}}}, "structures": {"of": "P in place of Ir, with one Ir vacancy, at the boundary, relaxed in r²SCAN", "cell_A": [[9.5158, -4.5086, 0.0], [0.0, 9.0173, 0.0], [0.0, 0.0, 25.7641]], "boundary_at_z_A": 12.88, "symbols": "Ir Ir Ir Ir Ir Ir Ir Ir Ir Ir Ir Ir Ir Ir Ir Ir Ir Ir Ir Ir Ir Ir Ir Ir Ir Ir Ir Ir Ir Ir Ir Ir Ir Ir Ir Ir Ir Ir Ir Ir Ir Ir Ir Ir Ir Ir Ir Ir Ir Ir Ir Ir Ir Ir Ir Ir Ir Ir Ir Ir Ir Ir Ir Ir Ir Ir Ir Ir Ir Ir Ir Ir Ir Ir Ir Ir Ir Ir Ir Ir Ir Ir Ir Ir Ir Ir Ir Ir Ir Ir Ir Ir Ir Ir Ir Ir Ir Ir Ir Ir Ir Ir Ir Ir Ir Ir Ir Ir Ir Ir Ir Ir Ir Ir Ir Ir Ir Ir Ir Ir Ir Ir Ir Ir Ir Ir Ir Ir Ir Ir Ir Ir Ir Ir Ir Ir Ir Ir Ir Ir Ir Ir Ir Ir Ir Ir Ir Ir Ir Ir Ir Ir P", "lowest_form_A": [[0.68, 2.23, 0.0], [2.04, 0.2, 1.29], [2.04, 0.2, 24.47], [2.04, 6.74, 0.0], [3.4, 4.71, 1.29], [3.4, 4.71, 24.47], [3.4, 2.23, 0.0], [4.76, 0.2, 1.29], [4.76, 0.2, 24.47], [4.76, 6.74, 0.0], [6.12, 4.71, 1.29], [6.12, 4.71, 24.47], [6.12, 2.23, 0.0], [7.48, 0.2, 1.29], [7.48, 0.2, 24.47], [7.48, 6.74, 0.0], [8.84, 4.71, 1.29], [8.84, 4.71, 24.47], [8.84, 2.23, 0.0], [10.2, 0.2, 1.29], [10.2, 0.2, 24.47], [2.04, 2.67, 2.35], [0.68, 0.62, 3.56], [3.4, 3.07, 4.7], [2.04, 1.02, 5.87], [2.04, 3.48, 7.04], [0.69, 1.43, 8.2], [3.4, 3.87, 9.32], [2.05, 1.87, 10.53], [3.4, 2.31, 12.79], [2.02, 4.33, 14.03], [2.04, 1.86, 15.18], [3.4, 3.89, 16.4], [0.68, 1.44, 17.56], [2.05, 3.49, 18.72], [2.04, 1.03, 19.89], [3.4, 3.07, 21.06], [0.68, 0.62, 22.2], [2.04, 2.67, 23.42], [3.4, 7.18, 2.35], [2.04, 5.13, 3.56], [4.76, 7.58, 4.71], [3.4, 5.53, 5.88], [3.4, 7.98, 7.03], [2.04, 5.95, 8.24], [4.75, 8.39, 9.34], [3.4, 6.23, 10.6], [3.4, 8.84, 11.6], [4.78, 6.82, 12.89], [3.4, 8.82, 14.17], [3.4, 6.36, 15.22], [4.76, 8.4, 16.43], [2.04, 5.95, 17.56], [3.4, 7.99, 18.74], [3.4, 5.54, 19.89], [4.76, 7.58, 21.06], [2.04, 5.13, 22.2], [3.4, 7.18, 23.42], [4.76, 2.67, 2.35], [3.4, 0.61, 3.56], [6.1, 3.07, 4.71], [4.76, 1.02, 5.87], [4.76, 3.48, 7.04], [3.4, 1.44, 8.19], [6.1, 3.9, 9.36], [4.75, 1.87, 10.52], [6.14, 2.28, 12.86], [4.78, 4.33, 14.03], [4.76, 1.86, 15.18], [6.13, 3.89, 16.43], [3.4, 1.44, 17.56], [4.75, 3.49, 18.71], [4.76, 1.03, 19.89], [6.11, 3.07, 21.06], [3.4, 0.62, 22.2], [4.76, 2.67, 23.42], [6.12, 7.18, 2.35], [4.76, 5.13, 3.56], [7.49, 7.58, 4.72], [6.12, 5.53, 5.88], [6.12, 7.98, 7.03], [4.76, 5.94, 8.24], [7.48, 8.4, 9.34], [6.13, 6.34, 10.54], [6.11, 8.83, 11.59], [7.47, 6.77, 12.86], [6.12, 8.82, 14.17], [6.12, 6.34, 15.22], [7.48, 8.4, 16.42], [4.76, 5.95, 17.56], [6.12, 7.99, 18.74], [6.12, 5.53, 19.89], [7.48, 7.58, 21.06], [4.76, 5.13, 22.2], [6.12, 7.18, 23.42], [7.48, 2.67, 2.35], [6.12, 0.62, 3.56], [8.83, 3.07, 4.72], [7.48, 1.02, 5.87], [7.47, 3.48, 7.03], [6.11, 1.43, 8.2], [8.84, 3.89, 9.34], [7.45, 1.86, 10.54], [7.46, 4.31, 11.58], [8.85, 2.26, 12.86], [7.47, 4.3, 14.15], [7.47, 1.84, 15.21], [8.84, 3.89, 16.42], [6.11, 1.44, 17.56], [7.48, 3.48, 18.74], [7.48, 1.03, 19.89], [8.83, 3.07, 21.06], [6.12, 0.62, 22.2], [7.48, 2.67, 23.42], [8.84, 7.18, 2.35], [7.47, 5.13, 3.56], [10.21, 7.58, 4.71], [8.84, 5.53, 5.87], [8.84, 7.99, 7.03], [7.48, 5.93, 8.2], [10.22, 8.41, 9.36], [8.86, 6.37, 10.54], [8.85, 8.82, 11.58], [10.18, 6.79, 12.86], [8.85, 8.81, 14.15], [8.84, 6.35, 15.21], [10.19, 8.4, 16.43], [7.48, 5.95, 17.56], [8.84, 7.99, 18.74], [8.84, 5.54, 19.89], [10.2, 7.58, 21.06], [7.48, 5.13, 22.2], [8.84, 7.18, 23.42], [10.19, 2.67, 2.35], [8.84, 0.62, 3.56], [11.56, 3.07, 4.7], [10.2, 1.02, 5.88], [10.19, 3.48, 7.02], [8.83, 1.42, 8.2], [11.56, 3.88, 9.34], [10.18, 1.83, 10.54], [10.21, 4.32, 11.59], [11.54, 2.31, 12.89], [10.2, 4.31, 14.17], [10.2, 1.84, 15.21], [11.56, 3.9, 16.43], [8.83, 1.44, 17.56], [10.2, 3.48, 18.74], [10.2, 1.03, 19.89], [11.56, 3.07, 21.06], [8.84, 0.62, 22.2], [10.2, 2.67, 23.42], [3.4, 4.62, 12.2]], "top_of_the_easiest_route_A": [[0.68, 2.23, 0.0], [2.04, 0.2, 1.29], [2.04, 0.2, 24.47], [2.04, 6.74, 0.0], [3.4, 4.71, 1.29], [3.4, 4.71, 24.47], [3.4, 2.23, 0.0], [4.76, 0.2, 1.29], [4.76, 0.2, 24.47], [4.76, 6.74, 0.0], [6.12, 4.71, 1.29], [6.12, 4.71, 24.47], [6.12, 2.23, 0.0], [7.48, 0.2, 1.29], [7.48, 0.2, 24.47], [7.48, 6.74, 0.0], [8.84, 4.71, 1.29], [8.84, 4.71, 24.47], [8.84, 2.23, 0.0], [10.2, 0.2, 1.29], [10.2, 0.2, 24.47], [2.04, 2.66, 2.34], [0.68, 0.61, 3.56], [3.4, 3.07, 4.68], [2.04, 1.01, 5.87], [2.04, 3.48, 6.98], [0.69, 1.43, 8.2], [3.39, 3.91, 9.27], [2.04, 1.88, 10.54], [3.46, 2.22, 12.88], [2.04, 4.37, 14.16], [2.04, 1.84, 15.24], [3.41, 3.89, 16.44], [0.68, 1.44, 17.57], [2.04, 3.49, 18.74], [2.04, 1.03, 19.9], [3.4, 3.08, 21.07], [0.68, 0.62, 22.21], [2.04, 2.67, 23.42], [3.4, 7.18, 2.34], [2.04, 5.12, 3.55], [4.76, 7.58, 4.7], [3.4, 5.53, 5.86], [3.4, 7.99, 7.03], [2.04, 5.95, 8.16], [4.75, 8.37, 9.33], [3.39, 8.74, 11.55], [4.75, 6.79, 12.87], [3.41, 8.82, 14.17], [3.41, 6.35, 15.25], [4.76, 8.41, 16.44], [2.04, 5.95, 17.58], [3.4, 8.0, 18.75], [3.4, 5.54, 19.9], [4.76, 7.58, 21.07], [2.04, 5.13, 22.2], [3.4, 7.18, 23.42], [4.76, 2.67, 2.34], [3.4, 0.61, 3.56], [6.11, 3.07, 4.7], [4.76, 1.02, 5.87], [4.75, 3.47, 7.02], [3.39, 1.43, 8.2], [6.09, 3.91, 9.33], [4.75, 1.85, 10.52], [4.69, 4.4, 11.55], [6.12, 2.3, 12.87], [4.76, 4.33, 14.14], [4.76, 1.86, 15.23], [6.12, 3.9, 16.43], [3.4, 1.44, 17.57], [4.76, 3.49, 18.74], [4.76, 1.03, 19.9], [6.12, 3.08, 21.07], [3.4, 0.62, 22.21], [4.76, 2.67, 23.42], [6.12, 7.18, 2.35], [4.75, 5.13, 3.56], [7.48, 7.58, 4.7], [6.11, 5.53, 5.87], [6.13, 7.99, 7.03], [4.76, 5.96, 8.19], [7.5, 8.42, 9.33], [6.09, 6.36, 10.54], [6.12, 8.81, 11.56], [7.48, 6.81, 12.87], [6.12, 8.84, 14.15], [6.11, 6.37, 15.22], [7.47, 8.41, 16.43], [4.76, 5.96, 17.58], [6.12, 8.0, 18.74], [6.12, 5.54, 19.9], [7.48, 7.58, 21.07], [4.76, 5.13, 22.21], [6.12, 7.18, 23.42], [7.48, 2.67, 2.35], [6.13, 0.62, 3.57], [8.83, 3.07, 4.7], [7.48, 1.02, 5.87], [7.46, 3.48, 7.03], [6.11, 1.43, 8.19], [8.85, 3.87, 9.33], [7.5, 1.85, 10.54], [7.48, 4.3, 11.56], [8.84, 2.28, 12.87], [7.48, 4.33, 14.15], [7.48, 1.86, 15.22], [8.83, 3.9, 16.44], [6.12, 1.45, 17.57], [7.48, 3.5, 18.74], [7.48, 1.03, 19.9], [8.84, 3.08, 21.07], [6.12, 0.62, 22.21], [7.48, 2.67, 23.42], [8.84, 7.18, 2.34], [7.47, 5.13, 3.57], [10.19, 7.58, 4.68], [8.84, 5.53, 5.87], [8.84, 7.98, 7.02], [7.48, 5.94, 8.19], [10.2, 8.42, 9.27], [8.84, 6.36, 10.52], [8.9, 8.9, 11.55], [10.13, 6.72, 12.88], [8.84, 8.84, 14.14], [8.84, 6.37, 15.23], [10.19, 8.4, 16.44], [7.47, 5.96, 17.57], [8.84, 8.0, 18.74], [8.84, 5.54, 19.9], [10.2, 7.58, 21.07], [7.48, 5.13, 22.21], [8.84, 7.18, 23.42], [10.2, 2.67, 2.34], [8.84, 0.62, 3.56], [11.56, 3.07, 4.7], [10.2, 1.02, 5.86], [10.19, 3.48, 7.03], [8.84, 1.46, 8.2], [11.56, 3.79, 9.36], [11.57, 1.2, 10.78], [10.2, 4.23, 11.55], [11.56, 2.35, 13.01], [10.19, 4.31, 14.17], [10.19, 1.84, 15.25], [11.56, 3.9, 16.45], [8.83, 1.45, 17.58], [10.19, 3.49, 18.75], [10.2, 1.03, 19.9], [11.56, 3.08, 21.07], [8.84, 0.62, 22.21], [10.2, 2.67, 23.42], [2.03, 3.81, 11.92]]}, "run_times": ["search for forms and paths on the learned potential PET-MAD, 20 runs (107 to 155 atoms): 2 to 1,238 s each on 8 vCPUs (AMD EPYC, Intel Xeon).", "search for forms and paths on the learned potential PET-MAD, 2 runs (153 to 155 atoms): 3,219 to 7,086 s each on 16 vCPUs (AMD EPYC, Intel Xeon).", "r²SCAN relaxations of forms, paths and saddles in the DFT code, 33 runs (153 to 155 atoms): 217 to 5,117 s each on 16 vCPUs (AMD EPYC, AMD EPYC 9755, Intel Xeon, Intel Xeon 6975P-C, Intel Xeon Platinum 8488C).", "r²SCAN single point, with a search for lower electronic states, in the DFT code, 16 runs (108 to 155 atoms): 42 to 92 s each on one H100.", "PBEsol stresses of the perfect crystal, for its lattice, in the DFT code (1 atoms): 5 s on 16 vCPUs (AMD EPYC).", "PBEsol single point, with a search for lower electronic states, in the DFT code, 7 runs (153 to 155 atoms): 25 to 46 s each on one H100.", "RPBE stresses of the perfect crystal, for its lattice, in the DFT code (1 atoms): 5 s on 16 vCPUs (AMD EPYC).", "RPBE single point, with a search for lower electronic states, in the DFT code, 7 runs (153 to 155 atoms): 25 to 31 s each on one H100.", "r²SCAN single point, with a search for lower electronic states, in the DFT code, 2 runs (108 to 154 atoms): 49 to 67 s each on one H200.", "PBEsol single point, with a search for lower electronic states, in the DFT code (154 atoms): 23 s on one H200.", "RPBE single point, with a search for lower electronic states, in the DFT code (154 atoms): 34 s on one H200.", "r²SCAN relaxations of forms, paths and saddles in the DFT code, 3 runs (107 to 108 atoms): 422 to 1,919 s each on 8 vCPUs (Intel Xeon).", "PBEsol single point, with a search for lower electronic states, in the DFT code, 4 runs (107 to 108 atoms): 141 to 269 s each on 8 vCPUs (AMD EPYC, AMD EPYC 9755).", "RPBE single point, with a search for lower electronic states, in the DFT code, 4 runs (107 to 108 atoms): 148 to 576 s each on 8 vCPUs (AMD EPYC, Intel Xeon).", "r²SCAN single point, with a search for lower electronic states, in the DFT code, 2 runs (107 atoms): 363 to 620 s each on 16 vCPUs (AMD EPYC)."]}